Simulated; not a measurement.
{"formula": "La3BiO3", "space_group": "C2/m", "property": "pair of antisites", "of": {"defect": "Bi and La on each other's sites", "charge": 0}, "method": {"name": "r²SCAN supercell, relaxed in a fixed cell", "program": "dft", "known_error": "It wasn't checked against measurement; in our tests larger cells changed it by up to 0.52 eV, and may change it by more where the two atoms aren't neighbours or leave their sites."}, "notes": ["Two nearby atoms of unlike elements, from among Bi and La, were exchanged in a supercell of 70 atoms that repeats every 12.4 Å, and all atoms were relaxed in the fixed cell.", "Only the neutral defect was calculated, though in a crystal with a gap a charged one may cost less.", "An element's sites are numbered in the order in which the structure lists them.", "The values leave out spin–orbit coupling.", "The remaining notes are on the crystal's structure and ground state.", "With spin–orbit coupling a gap in r²SCAN is usually too narrow, so it needn't be nearer the real one than the gap without."], "values": {"energy_to_exchange_two_nearby_atoms_eV": 5.78}, "structure": {"cell": {"a": 13.943, "b": 4.163, "c": 12.409, "beta": 118.79}, "sites": [["La", "4i", 0.1207, 0, 0.4427], ["La", "4i", 0.1285, 0, 0.9021], ["La", "4i", 0.3492, 0, 0.7954], ["Bi", "4i", 0.3768, 0, 0.3171], ["O", "4i", 0.0631, 0, 0.2009], ["O", "4i", 0.3105, 0, 0.5898], ["O", "4i", 0.341, 0, 0.9888]], "relaxed_in": "r²SCAN", "starting_structure": "a guess, made by putting other elements into another crystal's structure, and relaxing or resizing it with learned potentials"}, "ground_state": {"method": "r²SCAN", "program": "dft", "energy_above_hull_meV_per_atom": 0, "magnetic_order": "none"}, "notes_on_the_results": {"notes": ["The cheapest pair that stays exchanged is Bi–La2 (3.40 Å), whose exchange takes 5.78 eV.", "The mean distance to the atoms that were nearest to each site goes from 3.53 to 3.66 Å with La on Bi's site (7 La and 1 Bi, which end at 3.07 to 4.21 Å) and from 2.44 to 3.41 Å with Bi on La2's site (4 O, which end at 2.99 to 3.81 Å). Those atoms are each site's nearest before the swap, and needn't be so afterwards. The distances that shorten by 0.4 Å or more, to under 3.6 Å, are 2 La–O from 3.88 to 2.42 Å, 1 La–O from 3.83 to 2.67 Å, 1 La–O from 3.92 to 2.88 Å, 1 La–O from 3.91 to 3.06 Å, 1 Bi–O from 4.11 to 3.51 Å, 2 O–O from 3.61 to 2.97 Å and 6 more, which may include new bonds. In all, 1 Bi, 1 La and 4 O move by 0.8 to 1.2 Å.", "The crystal's gap in r²SCAN is 0.83 eV, and the swap leaves no level deep in it, and no free electrons or holes. Its empty levels lie down to about 0.2 eV under the conduction band.", "A learned potential (PET-OMat) gave DFT its first guesses, and found no other low minimum by pushing the atoms around this pair, leaving aside any in which it goes back. Also relaxed: Bi–La3 (4.66 Å), 1.56 eV higher. Bi–La1 (3.62 Å) and Bi–La3 (3.46 Å) don't count, since on relaxing one of the two atoms goes back to its own site. But the exchange of Bi–La1 (3.62 Å) then leaves another defect, with an atom of Bi 1.6 Å from the nearest Bi site. That takes only about 5.2 eV, on the relaxation's k-points and with no further check, so the crystal may disorder more easily than its swap suggests. A further pair was relaxed only with that potential, which puts Bi–La1 (3.64 Å) higher, though it can misrank them.", "The remaining notes are on the crystal's structure and ground state.", "At its size, the gap in r²SCAN is typically 20 to 40% too narrow, by our tests, and can be under half the real one."]}, "run_times": {"this_property": ["The learned potential PET-OMat, relaxations of a supercell with an antisite pair, 2 runs (70 atoms): 36 s (1 defect position) and 90 s (4 defect positions) on 16 vCPUs.", "r²SCAN relaxation in a fixed cell, 8 runs (70 atoms, 8 k-points): from 78 s (8 steps) to 13 min (spin-polarised, 33 steps) on 16 vCPUs (AMD EPYC), summing to 37 min.", "r²SCAN single point, 10 runs (70 atoms): from 90 s (3×3×3 k-mesh) to 4.9 min (8 k-points, spin-polarised) on 16 vCPUs (AMD EPYC), summing to 29 min.", "r²SCAN single point (14 atoms, 40 k-points): 12 s on 4 vCPUs (AMD EPYC).", "Together these used 18 vCPU-hours.", "Its runs, timed or not, include those on the perfect crystal."]}}